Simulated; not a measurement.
{"material": "C2/m BaBiO₃(001) on Fm-3m Rb₂Te(111)", "family": "junctions of semiconductors and insulators", "design": {"substrate": "Rb2Te", "film": "BaBiO3", "fit": 1}, "method": "One abrupt interface between two stoichiometric slabs in vacuum, at 0 K, with the film strained to the substrate. Indices are on the axes of each space group's standard setting. Each crystal was relaxed beforehand in r²SCAN+rVV10 in VASP. The learned potential PET-MAD ranked its faces and endings, and with D3 chose the arrangement, and but for magnetic metals and some other magnets set the film's thinning and inner displacements and each slab's far face, which DFT holds as they are. r²SCAN+rVV10 in our DFT code (PAW, 480 eV, dipole correction) relaxed up to 6 Å on each side of the interface, and the same atoms of each slab alone, for up to three pairs of endings. The values are those of the pair with the highest work of separation less the cost of its two cuts, which is the potential's less what the bare slabs gain in DFT. Band edges are those of the unstrained bulk crystals in HSE06, plus any spin–orbit shift from r²SCAN in VASP, lined up by the atoms' potentials in each slab's middle, and followed to the interface along any field there.", "check_against_measurements": {"summary": "The valence offsets were compared with published measurements on 103 pairs, whatever face was measured, and the conduction offsets on 40, many of them derived from measured gaps. They were 0.91 and 0.93 eV off (root mean square). Half of the valence offsets were within 0.38 eV, but 19 missed by over 1 eV, and the worst by 3.9 eV. Sorted afterwards, those with a face that is said to be made neutral by a partly filled plane, or with a warning of a field, did no better than predicting no change, and those with a gap of over 6 eV were about 1.2 eV off. The work and the dipole are unchecked. About a fifth of the library was added after this comparison: most of its magnets, ordered alloys and semimetals, every crystal of over 24 atoms, and those with Pr, Nd or a noble gas.", "properties": {"valence offset": {"bar": "missed, with a mean error in a change of 0.92 eV, against a bar of 0.35 and 1.76 for predicting no change", "least_change_taken_as_resolved": "0.95 eV"}, "conduction offset": {"bar": "missed, with a mean error in a change of 0.70 eV, against a bar of 0.35 and 1.42 for predicting no change", "least_change_taken_as_resolved": "0.95 eV"}}}, "known_limit": "Our DFT code often warns that a k-mesh, which is shifted off Γ, lacks the crystal's symmetry. For 107 bulk crystals with that warning, the HSE06 gaps were within 0.1 eV of VASP's. Its effect on the slabs is untested.", "warnings": ["Spin–orbit coupling may close or invert BaBiO₃'s gap, which these edges don't allow for, so they may be out by a few tenths of an eV.", "Nothing tests how far the two crystals would react in time, or whether this interface could be grown. Other faces, endings or oxygen contents can give very different values."], "caution": "Some of these results are doubtful; see the notes after them.", "substrate": {"formula": "Rb2Te", "space_group": "Fm-3m", "lattice_lengths_A": [8.488, 8.488, 8.488], "face": "(111)", "cells_in_the_ending": 1, "outer_planes_before_relaxing": "Rb, Te at 1.2 Å, Rb at 2.5 Å", "on_the_relaxed_bare_face": "each element's outermost atom lies at a depth of 0.0 Å for Rb and 1.2 Å for Te", "hse06_gap_eV": 2.52, "r2scan_rvv10_gap_without_spin_orbit_coupling_eV": 2.21, "spin_orbit_coupling_included": true, "bare_ionisation_energy_eV": 3.52, "bare_electron_affinity_eV": 0.99}, "film": {"formula": "BaBiO3", "space_group": "C2/m", "lattice_lengths_A": [10.615, 6.133, 6.196], "face": "(001)", "cells_in_the_ending": 2, "outer_planes_before_relaxing": "Bi, O₂ at 0.9 Å, Ba₂O₄ at 1.4 Å, Bi₂ at 2.5 Å", "on_the_relaxed_bare_face": "each element's outermost atom lies at a depth of 0.0 Å for Bi, 0.7 Å for O and 1.1 Å for Ba", "note": "The lattice lengths are the unstrained crystal's, and the bare levels the strained film's.", "hse06_gap_eV": 0.59, "r2scan_rvv10_gap_without_spin_orbit_coupling_eV": 0.24, "spin_orbit_coupling_included": true, "bare_ionisation_energy_eV": 3.66, "bare_electron_affinity_eV": 3.08}, "fit": "2 cells of BaBiO₃(001) on 2 of Rb₂Te(111), with [010] along [10-1], in 62.4 Å² and 124 atoms; the film is strained by −2.1% and −2.1% in the plane and +2.2% along its normal", "values": {"valence_offset_eV": 0.49, "conduction_offset_eV": -1.44, "work_of_separation_J_per_m2": 0.75, "shortest_distance_across_A": 2.73, "interface_dipole_eV": 0.64, "alignment": "straddling (type I), with the lower conduction edge in BaBiO₃ and the higher valence edge in BaBiO₃"}, "standard_errors": {}, "definitions": {"valence_offset_eV": "The film's valence edge less the substrate's.", "conduction_offset_eV": "The film's conduction edge less the substrate's.", "work_of_separation_J_per_m2": "The energy to part the interface into two relaxed slabs, with the film still strained.", "shortest_distance_across_A": "The shortest distance between an atom of the substrate and one of the film.", "interface_dipole_eV": "How far joining raises the film's levels against the substrate's, from where a common vacuum level puts them."}, "search": ["the learned potential PET-MAD, with D3's dispersion, relaxed 32 placings, and has a work of separation of 0.74 J/m² for this one", "Rb₂Te ends, before relaxing and in one cell of its face, in Rb, Te at 1.2 Å, Rb at 2.5 Å", "BaBiO₃(001) is made neutral by a partly filled outer plane, and ends, before relaxing and in 2 cells of its face, in Bi, O₂ at 0.9 Å, Ba₂O₄ at 1.4 Å, Bi₂ at 2.5 Å"], "other_endings": [], "bonding": "shortest distance across 2.73 Å (O–Rb, the film's atom first); contacts within 1.17 times their covalent radii and 0.7 Å of both atoms' shortest: O–Rb 9.6 per nm² at 2.73–3.21 Å, Ba–Te 3.2 per nm² at 3.60–3.74 Å, Bi–Rb 1.6 per nm² at 3.73 Å", "structure": {"cell_A": [[6.002, 0.0, 0.0], [0.0, 10.396, 0.0], [0.0, 0.0, 57.6]], "symbols": "Rb Te Rb Rb Te Rb Rb Te Rb Rb Te Rb Rb Te Rb Rb Te Rb Rb Te Rb Rb Te Rb Bi O O Ba Ba O O O O Bi Bi O O O O Ba Ba O O Bi Bi O O Ba Ba O O O O Bi Bi O O O O Ba Ba O O Bi Bi O O Ba Ba O O O O Bi Bi O O O O Ba Ba O O Bi Bi O O Ba Ba O O O O Bi Bi O O O O Ba Ba O O Bi Bi O O Ba Ba O O O O Bi Bi O O O O Ba Ba O O Bi", "substrate_atoms": 24, "positions_from_the_learned_potential_A": [[6.0, 3.47, 6.96], [6.0, 0.0, 8.14], [3.01, 1.74, 9.41], [0.0, 0.0, 11.84], [3.0, 1.73, 13.07], [0.0, 3.47, 14.29], [3.0, 1.73, 16.74], [0.0, 3.47, 17.97], [0.0, 0.0, 19.19], [5.96, 3.42, 21.76], [0.02, 10.28, 22.88], [3.0, 1.9, 24.12], [3.0, 8.67, 6.96], [3.0, 5.2, 8.14], [0.0, 6.94, 9.41], [3.0, 5.2, 11.84], [0.0, 6.93, 13.07], [3.0, 8.66, 14.29], [0.0, 6.93, 16.74], [3.0, 8.66, 17.97], [3.0, 5.2, 19.19], [3.01, 8.68, 21.53], [2.93, 5.28, 22.78], [5.91, 6.74, 24.0], [2.91, 1.38, 50.64], [0.13, 4.4, 49.96], [2.93, 9.8, 50.11], [5.91, 9.59, 49.57], [2.8, 5.2, 49.6], [1.39, 7.38, 49.23], [1.44, 1.75, 49.24], [4.46, 1.76, 49.34], [4.4, 7.36, 49.24], [2.91, 8.39, 48.3], [5.93, 3.15, 48.42], [1.39, 4.27, 47.33], [1.48, 9.56, 47.33], [4.38, 9.53, 47.31], [4.35, 4.25, 47.52], [2.95, 1.48, 47.0], [5.89, 6.6, 47.16], [2.9, 7.01, 46.69], [5.88, 1.86, 46.79], [5.94, 10.13, 45.76], [2.93, 4.95, 45.81], [2.94, 2.88, 44.8], [5.94, 8.08, 44.8], [2.95, 8.41, 44.43], [5.95, 3.22, 44.43], [4.49, 5.61, 44.22], [4.44, 0.39, 44.19], [1.49, 0.41, 44.22], [1.44, 5.59, 44.19], [5.95, 6.7, 43.18], [2.95, 1.51, 43.18], [4.41, 2.61, 42.16], [4.47, 7.82, 42.18], [1.41, 7.81, 42.16], [1.47, 2.62, 42.18], [5.95, 10.19, 41.94], [2.95, 4.99, 41.94], [5.96, 5.33, 41.57], [2.96, 0.13, 41.57], [2.95, 8.46, 40.6], [5.95, 3.26, 40.6], [5.94, 1.19, 39.63], [2.94, 6.39, 39.63], [5.95, 6.73, 39.27], [2.95, 1.53, 39.27], [1.49, 3.92, 39.05], [1.44, 9.1, 39.02], [4.49, 9.12, 39.05], [4.44, 3.9, 39.02], [2.95, 5.02, 38.02], [5.95, 10.22, 38.02], [1.41, 0.92, 37.0], [1.47, 6.13, 37.02], [4.41, 6.12, 37.0], [4.47, 0.94, 37.02], [2.95, 8.51, 36.77], [5.95, 3.31, 36.77], [2.96, 3.64, 36.41], [5.96, 8.84, 36.41], [5.95, 6.78, 35.44], [2.95, 1.58, 35.44], [2.94, 9.91, 34.47], [5.94, 4.71, 34.47], [2.95, 5.04, 34.1], [5.95, 10.24, 34.1], [4.49, 2.24, 33.89], [4.44, 7.42, 33.86], [1.49, 7.44, 33.89], [1.44, 2.22, 33.86], [5.95, 3.33, 32.86], [2.95, 8.53, 32.86], [4.41, 9.63, 31.83], [4.47, 4.45, 31.85], [1.41, 4.44, 31.83], [1.47, 9.65, 31.85], [5.95, 6.82, 31.61], [2.95, 1.62, 31.61], [5.96, 1.96, 31.24], [2.96, 7.16, 31.24], [2.97, 5.09, 30.28], [5.95, 10.32, 30.3], [5.85, 8.28, 29.1], [2.87, 3.06, 29.28], [0.01, 3.39, 28.75], [2.94, 8.52, 28.97], [1.52, 0.46, 28.75], [1.63, 5.98, 28.64], [4.62, 5.67, 28.85], [4.4, 0.54, 28.81], [2.96, 1.61, 27.76], [5.96, 6.8, 27.66], [1.17, 8.2, 26.45], [1.5, 2.5, 26.65], [4.43, 2.59, 26.72], [4.12, 7.58, 26.63], [3.01, 4.88, 26.51], [5.95, 0.3, 26.47], [3.14, 0.01, 26.18], [0.06, 5.32, 26.32], [2.87, 8.57, 25.29]], "relaxed_positions_A": [[6.0, 3.47, 6.96], [6.0, 0.0, 8.14], [3.01, 1.74, 9.41], [0.0, 0.0, 11.84], [3.0, 1.73, 13.07], [0.0, 3.47, 14.29], [3.0, 1.73, 16.74], [0.0, 3.47, 17.97], [0.0, 0.0, 19.19], [5.96, 3.42, 21.75], [0.01, 10.28, 22.92], [2.99, 1.9, 24.16], [3.0, 8.67, 6.96], [3.0, 5.2, 8.14], [0.0, 6.94, 9.41], [3.0, 5.2, 11.84], [0.0, 6.93, 13.07], [3.0, 8.66, 14.29], [0.0, 6.93, 16.74], [3.0, 8.66, 17.97], [3.0, 5.2, 19.19], [3.01, 8.68, 21.53], [2.93, 5.28, 22.81], [5.91, 6.73, 24.04], [2.91, 1.38, 50.62], [0.13, 4.4, 49.94], [2.94, 9.81, 50.09], [5.91, 9.59, 49.55], [2.8, 5.2, 49.58], [1.39, 7.38, 49.21], [1.44, 1.75, 49.22], [4.47, 1.76, 49.32], [4.4, 7.36, 49.22], [2.92, 8.39, 48.29], [5.93, 3.15, 48.4], [1.4, 4.27, 47.31], [1.49, 9.56, 47.31], [4.38, 9.53, 47.29], [4.35, 4.26, 47.5], [2.95, 1.49, 46.98], [5.89, 6.6, 47.14], [2.9, 7.01, 46.67], [5.88, 1.86, 46.77], [5.95, 10.13, 45.74], [2.93, 4.95, 45.79], [2.94, 2.88, 44.78], [5.94, 8.08, 44.78], [2.96, 8.41, 44.41], [5.96, 3.22, 44.41], [4.49, 5.61, 44.2], [4.44, 0.39, 44.17], [1.49, 0.41, 44.2], [1.44, 5.59, 44.17], [5.96, 6.7, 43.16], [2.95, 1.51, 43.16], [4.42, 2.61, 42.14], [4.47, 7.82, 42.16], [1.41, 7.81, 42.14], [1.47, 2.62, 42.16], [5.95, 10.19, 41.92], [2.95, 5.0, 41.92], [5.96, 5.33, 41.55], [2.96, 0.13, 41.55], [2.95, 8.46, 40.58], [5.96, 3.26, 40.58], [5.94, 1.2, 39.62], [2.94, 6.39, 39.62], [5.96, 6.73, 39.25], [2.96, 1.53, 39.25], [1.49, 3.92, 39.03], [1.44, 9.1, 39.01], [4.49, 9.12, 39.03], [4.44, 3.91, 39.01], [2.95, 5.02, 38.0], [5.96, 10.22, 38.0], [1.41, 0.92, 36.98], [1.47, 6.13, 37.0], [4.42, 6.12, 36.98], [4.47, 0.94, 37.0], [2.95, 8.51, 36.75], [5.95, 3.31, 36.75], [2.96, 3.64, 36.39], [5.96, 8.84, 36.39], [5.96, 6.78, 35.42], [2.95, 1.58, 35.42], [2.94, 9.91, 34.45], [5.94, 4.71, 34.45], [2.96, 5.04, 34.08], [5.96, 10.24, 34.08], [4.49, 2.24, 33.87], [4.44, 7.42, 33.84], [1.49, 7.44, 33.87], [1.44, 2.22, 33.84], [5.96, 3.33, 32.84], [2.95, 8.53, 32.84], [4.42, 9.64, 31.81], [4.47, 4.45, 31.83], [1.41, 4.44, 31.81], [1.47, 9.65, 31.83], [5.95, 6.82, 31.59], [2.95, 1.62, 31.59], [5.96, 1.96, 31.22], [2.96, 7.16, 31.22], [2.98, 5.1, 30.27], [5.95, 10.32, 30.29], [5.84, 8.31, 29.07], [2.87, 3.1, 29.24], [-0.0, 3.38, 28.74], [2.94, 8.53, 28.94], [1.53, 0.48, 28.78], [1.62, 5.99, 28.67], [4.61, 5.69, 28.86], [4.41, 0.58, 28.83], [2.96, 1.62, 27.75], [5.96, 6.8, 27.66], [1.22, 8.16, 26.44], [1.48, 2.48, 26.64], [4.43, 2.59, 26.7], [4.14, 7.58, 26.58], [3.01, 4.89, 26.53], [5.95, 0.26, 26.5], [3.14, -0.03, 26.22], [0.07, 5.29, 26.35], [2.88, 8.57, 25.25]], "largest_force_eV_per_A": 0.05}, "notes_on_the_results": {"warnings": ["BaBiO₃'s bare levels, and so the dipole, are those of its partly filled plane, and may be far from a real surface's. So may the line-up, where the crystals hardly bond."]}, "run_times": ["structure search with the learned potential PET-MAD and D3 (124 atoms): 359 s on 16 vCPUs (AMD EPYC).", "r²SCAN+rVV10 potentials and edges of a bulk crystal in our DFT code, 2 runs (3 to 10 atoms): 4 to 6 s each on 16 vCPUs (AMD EPYC, Intel Xeon).", "HSE06 band edges of a bulk crystal in our DFT code, 2 runs (3 to 10 atoms): 5 to 16 s each on 16 vCPUs (AMD EPYC).", "r²SCAN+rVV10 relaxation of a slab in our DFT code, 3 runs (24 to 124 atoms): 19 to 374 s each on 16 vCPUs (AMD EPYC, Intel Xeon).", "r²SCAN+rVV10 single point of a slab in our DFT code, 3 runs (24 to 124 atoms): 22 to 188 s each on 16 vCPUs (Intel Xeon)."]}